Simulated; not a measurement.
{"formula": "Hg2GePo4", "space_group": "I-4", "property": "plasma frequency and Fermi velocity", "method": {"name": "r²SCAN+rVV10", "program": "The DFT code and BoltzTraP2 26.3.1", "known_error": "In our tests on 28 metals, its plasma frequencies missed the measured ones by 13% in the median and were mostly too high, most of all in the magnets Fe and FeSn, at 1.7 and 2.6 times the measured."}, "notes": ["The remaining notes are on the crystal's structure and ground state.", "Nearly all the compounds of Po from which the hull is built are copies of like elements' compounds, so a missing competing phase is likelier than usual."], "caution": "Some of these results are doubtful; see the notes after them.", "structure": {"cell": {"a": 6.307, "c": 12.375}, "sites": [["Hg", "2a", 0, 0, 0], ["Hg", "2c", 0, 0.5, 0.25], ["Ge", "2b", 0, 0, 0.5], ["Po", "8g", 0.1958, 0.2715, 0.6379]], "relaxed_in": "r²SCAN+rVV10", "starting_structure": "a guess, made by putting other elements into another crystal's structure, with its cell estimated from like compounds, by learned potentials and a fit to DFT's volumes"}, "values": {"plasma_frequency_eV": null, "rms_fermi_velocity_1e5_m_per_s": null, "resistivity_times_mean_free_path_1e-16_ohm_m2": null}, "ground_state": {"method": "r²SCAN+rVV10", "program": "dft", "energy_above_hull_meV_per_atom": 25, "magnetic_order": "none"}, "notes_on_the_results": {"notes": ["BoltzTraP2 interpolated the bands from 6991 irreducible k-points. The sums over the Fermi surface are at 300 K, without spin–orbit coupling. The plasma frequency is Drude's, unscreened. All electrons are taken to have one mean free path λ, which isn't calculated. Correlations that make electrons heavier are left out. The figures below failed a check, so they are only a guide, and aren't given as values.", "The plasma frequency is 0.27 eV in the ab plane and 0.19 along c, with a root mean square of 0.25. The root-mean-square velocity is 3.73 × 10⁵ m/s. On their own k-mesh, these sums have 0.006 states per eV and atom at the Fermi level.", "The resistivity times λ is 3100 × 10⁻¹⁶ Ω m² in the ab plane and 5200 along c, with a harmonic mean of 3600. A product of over 999 isn't given as a value, since it is only rough, and the k-mesh's noise can make it far too low.", "With under 0.02 states per eV and atom at the Fermi level the sums are unsure, since the k-meshes may miss or misjudge such small pockets of carriers.", "A plasma frequency under 0.2 eV may be mostly the k-mesh's noise.", "The remaining notes are on the crystal's structure and ground state.", "The ground state's bands, in r²SCAN+rVV10, touch or overlap only slightly, and that functional can close a real gap.", "Spin–orbit coupling takes the ground state's density of states at the Fermi level from 0.01 to 0.07 per eV per atom."]}, "run_times": {"this_property": ["r²SCAN+rVV10 single point with band energies, 13 runs (7 atoms, 200 k-points): from 22 s (bands at 49 k-points) to 7.8 min (bands at 2,374 k-points) on 16 vCPUs (Intel Xeon), summing to 39 min.", "BoltzTraP2, band interpolation and Boltzmann transport, 5 runs (7 atoms, 3 bands): from 3 s (49 irreducible k-points) to 32 s (2,374 irreducible k-points) on 4 vCPUs (Intel Xeon), summing to 51 s.", "BoltzTraP2, band interpolation and Boltzmann transport (7 atoms, 3 bands, 6,991 irreducible k-points): 3.3 min on 32 vCPUs (AMD EPYC).", "Together these used 12 vCPU-hours."]}}